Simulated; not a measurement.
{"what": "One Ar atom of 50 eV hits β-Si₃N₄(0001) with 6.0 Si–H and 6.0 NH per nm², along the normal, as an ion from a plasma would", "aimed_at": "point 1 of an evenly scattered sequence", "series": "Other records change one of the energy, the projectile, the angle, the aim and the surface.", "method": "Born–Oppenheimer dynamics on r²SCAN forces from plane-wave PAW DFT in VASP, at a cutoff of 400 eV, with the PAW files Si_GW, N_GW_new, H_GW and Ar_GW, the Γ point, Gaussian smearing of 0.08 eV and no dipole correction. Our script moved the atoms by velocity Verlet, with a varying time step. The slab was relaxed in r²SCAN, to forces of 0.04 eV/Å, and starts at rest, with no thermal or zero-point motion. The Ar arrives as a neutral atom with 50 eV far from the surface, and stands for an ion that has been neutralised on its way in. The atoms at the slab's back are on weak springs, with friction and a mass of at least 16 daltons, so that they take up the shock as a deep solid would. Atoms over 4.9 Å to the side of the first contact have a weaker friction, which takes up what would have spread sideways, unless the projectile has touched them or they're off their sites. Spin-polarised states are tried as atoms come loose. They're also tried every 70 steps while a bond is broken. From 40 fs on, up to 32 more trials come every four steps while a recoil of B, C, N, O, S, Se, Mo or W that has been torn from its bonds has no moment, or has come back with a high spin (when a lower one is tried), and up to 20 of them every ten steps while a bond is broken and there's no spin. A torn recoil counts as loose. If a trial's state is lower, and the atom or group that gains the moment is loose, that gets the difference back as motion, having been pulled back by too high a state. Otherwise the difference is lost. Whatever comes clear of the slab is taken out of the cell, and its energy is corrected for the rest of its way by calculating it and the slab apart. The run ends 60 fs after the last atom had 1 eV or was on its way out, or at a limit of time or steps. It goes on for up to 510 fs after the hardest collision while a halogen, or a projectile heavier than He, is driven in and most of the energy is potential, since it may then rebound. If a bond has changed, an atom other than H is over 2 Å from its place, or the slab has gained or lost an atom, it's then relaxed with its back held, which is a sudden quench.", "surface": "The slab was cut from the bulk crystal, with five atomic planes. Its lowest layers are held at the bulk's places, and their cut bonds are capped with H. Its top was annealed with the learned potential PET-MAD-S 1.6, and r²SCAN+rVV10 then chose among several forms. The crystal's own narrow channels run straight through the slab, to its held back. The cell is Si₄₅N₆₀H₃₆, over 150 Å², and 8.2 Å thick. Here only 60 atoms count as its back, and the rest are free.", "known_errors": "This is one trajectory, and no yield or mean. The first collision changes smoothly with the aim and the energy, but what leaves and what damage stays can change wholly with a shift of a few tenths of an Å, as a real surface's vibrations would bring. The surface is undamaged, where one under a plasma is soon disordered. The electrons stay in their ground state, so an ion's neutralisation energy and any heating of the electrons are left out. Along the part of its path that lies no more than 1 Å outside the slab, Lindhard and Scharff's formula puts the projectile's loss to them at 2.0 eV (4% of its energy), which is only a rough guide for so slow an atom, and ignores the slab's gap, which should lessen it. The usual cells' sizes and frictions were tested with the learned potential NEP89 and a ZBL repulsion, on 780 impacts of Ar at 25 to 75 eV on 13 surfaces, against cells of about 800 to 1,500 atoms, which for the amorphous ones were wider but no deeper. The projectile's fate was the same in 97%, and the energy that it kept differed by a mean 0.4% of the impact's. Where either cell lost an atom off its top, both lost as many in about 70%. The counts of broken bonds differed by 28% of their mean. This sort of impact hasn't been checked against measurements.", "doubts": ["Some of these results are doubtful; see the notes after them."], "depths": "Depths count down from the host's top, which is the highest atom of its own elements in the slab at rest, outside any loose molecule, and are negative above that. Bonds are judged by distance.", "first_atoms_near_the_line_of_flight_in_r²SCAN": [{"atom": "H", "depth_Å": -0.64, "off_the_line_by_Å": 0.1, "bonded_to": "1 N", "its_shortest_bond_Å": 1.02, "Bader_charge_e": 0.48}, {"atom": "N", "depth_Å": 0.21, "off_the_line_by_Å": 0.53, "bonded_to": "2 Si and 1 H", "its_shortest_bond_Å": 1.02, "Bader_charge_e": -2.01}, {"atom": "Si", "depth_Å": 1.59, "off_the_line_by_Å": 0.72, "bonded_to": "4 N", "its_shortest_bond_Å": 1.72, "Bader_charge_e": 3.09}, {"atom": "N", "depth_Å": 1.47, "off_the_line_by_Å": 1.99, "bonded_to": "3 Si", "its_shortest_bond_Å": 1.74, "Bader_charge_e": -2.31}], "outcome_in_r²SCAN": "The Ar is reflected, and keeps 3.29 eV (6.6% of its energy). Knocked off the top: H. Once relaxed, atoms of the slab that have moved by over 1 Å: 3 N and 1 H (the deepest began 1.6 Å beneath the host's top), of which 2 took a like atom's place. The furthest move is 2.86 Å. Bonds between its remaining atoms that are broken: 4 Si–N. New ones: 3 Si–N and 1 N–N (1.46 to 1.74 Å).", "the_trajectory_in_r²SCAN": {"fs": 260, "steps": 400, "the_projectile's_greatest_depth_Å": 1.21, "its_closest_approaches_Å": {"H": 1.29, "N": 1.61, "Si": 1.91}, "falls_to_a_lower_electronic_state": ["0.01 eV at 40 fs, of which 0.01 went back into motion"], "what_came_clear": [{"what": "H", "through": "the top", "clear_after_fs": 40, "from_depths_Å": [-0.6], "kinetic_energy_far_away_eV": 3.19, "degrees_from_the_normal": 13, "cost_of_the_rest_of_its_way_when_taken_out_eV": 1.09}, {"what": "Ar", "through": "the top", "clear_after_fs": 235, "kinetic_energy_far_away_eV": 3.29, "degrees_from_the_normal": 29, "turned_by_degrees": 151, "cost_of_the_rest_of_its_way_when_taken_out_eV": 0.02}], "greatest_kinetic_energy_of_one_of_the_slab's_atoms_eV": {"Si": {"in_the_trajectory": 3.26, "from_a_head-on_collision_of_two_free_atoms": 48.48}, "N": {"in_the_trajectory": 11.69, "from_a_head-on_collision_of_two_free_atoms": 38.44}, "H": {"in_the_trajectory": 5.84, "from_a_head-on_collision_of_two_free_atoms": 4.8}}, "where_the_energy_is_at_the_end_eV": {"the_motion_of_all_that_left": 6.48, "the_motion_of_all_that_stayed": 7.46, "potential_energy": 17.81, "taken_up_by_friction": 18.96, "lost_in_changes_of_electronic_state": 0.0, "lost_by_the_total's_error": -0.71}, "some_steps": {"columns": ["fs", "the projectile's depth, Å", "its kinetic energy, eV", "its nearest atom, Å", "the slab's kinetic energy, eV", "the potential energy, eV"], "rows": [[0.8, -3.58, 50.03, "H 2.94", 0.0, -0.03], [5.0, -2.93, 49.95, "H 2.29", 0.0, 0.04], [9.2, -2.28, 48.94, "H 1.68", 0.03, 1.01], [13.4, -1.65, 42.46, "H 1.29", 1.35, 6.17], [16.6, -1.22, 32.58, "H 1.50", 5.99, 11.4], [18.1, -1.04, 28.22, "N 1.63", 7.35, 14.4], [24.1, -0.44, 16.27, "N 1.75", 16.84, 16.87], [31.8, 0.14, 11.55, "Si 2.01", 19.45, 18.93], [97.2, 0.86, 1.68, "N 2.48", 11.51, 28.02], [151.9, -0.53, 2.7, "H 2.35", 12.11, 21.81], [185.1, -1.59, 2.97, "H 2.45", 10.11, 20.81], [232.1, -3.2, 3.31, "H 3.24", 8.02, 18.93]]}}, "the_hardest_collision": {"about": "The step with the greatest force on the projectile, before anything had left. Its potential energy counts from the slab at rest and the projectile far away, and is a single point in each method on r²SCAN's structures.", "fs": 16.6, "depth_Å": -1.22, "nearest_atom": "H", "distance_Å": 1.5, "r²SCAN_force_eV_per_Å": 26.2, "the_projectile's_kinetic_energy_eV": 32.58, "potential_energy_eV": {"r²SCAN": 11.4, "r²SCAN+rVV10": 11.24, "PBEsol": 10.62, "RPBE": 11.64}, "the_methods'_spread": "1.02 eV, which is 2% of the impact's energy"}, "afterwards": {"about": "The slab was relaxed in r²SCAN to forces of 0.06 eV/Å, which can leave a few tenths of an eV of strain. The lasting energy is that of this slab, and of each atom or group that was taken out, relaxed and at rest, over the untouched slab's and the free projectile's. The other methods' are single points on r²SCAN's structures.", "lasting_energy_eV (negative is downhill)": {"r²SCAN": 9.76, "r²SCAN+rVV10": 9.8, "PBEsol": 9.2, "RPBE": 9.03}, "methods_on_its_sign": "they agree", "starting_places_with_no_like_atom_within_1_Å": "1 N and 2 H", "net_moment_before_and_after_μB": [0.0, 1.0], "the_furthest_moves_of_over_1_Å": ["N from -2.41 -1.50 -1.62 to -2.94 -3.87 -0.13", "N from -0.51 -0.14 -0.21 to -2.44 -1.57 -1.58", "H from -3.22 -3.99 0.64 to -2.79 -5.67 0.86", "N from -2.77 -4.32 -0.21 to -2.24 -4.84 0.71"]}, "starting_structure": {"about": "36 atoms at and beneath the first contact, relaxed in r²SCAN. All places are in Cartesian Å, with x and y from the aim, and z from the host's top. The line of flight crosses x = y = 0 at z = 3.01.", "cell": [[-6.579, 11.395, 0.0], [-13.158, 0.0, 0.0], [0.0, 0.0, 22.2]], "r²SCAN_gap_on_these_k-points_eV": 4.53, "atoms": ["H -0.62 2.31 1.01", "H 1.74 -1.84 1.01", "H -2.42 -1.52 1.01", "H 4.16 2.28 1.01", "H 0.00 0.10 0.64", "H 3.35 -0.20 0.64", "H 1.93 2.85 0.64", "H -4.65 -0.95 0.64", "N -0.43 -2.88 0.00", "N -0.43 4.71 0.00", "Si -1.50 -1.53 -0.15", "Si 1.27 -2.63 -0.15", "Si -1.06 3.11 -0.15", "Si -1.06 -4.48 -0.15", "N -0.51 -0.14 -0.21", "N 3.81 -0.52 -0.21", "N 1.98 3.41 -0.21", "N -2.77 3.28 -0.21", "N -4.60 -0.39 -0.21", "N 1.98 -4.19 -0.21", "N 1.76 0.92 -1.47", "Si 0.04 0.72 -1.59", "Si 2.80 -0.48 -1.59", "Si 2.45 2.51 -1.59", "Si -4.12 -1.29 -1.59", "N -0.64 2.31 -1.62", "N 1.76 -1.86 -1.62", "N -2.41 -1.50 -1.62", "N -0.43 -2.88 -3.05", "N -0.44 -0.09 -3.05", "N 3.74 -0.49 -3.05", "Si -1.46 -1.50 -3.06", "Si 1.29 -2.68 -3.06", "Si -1.11 3.13 -3.06", "Si 0.05 0.70 -4.51", "N 1.76 0.92 -4.51"]}, "notes_on_the_results": {"doubts": ["The run reached its limit of steps at 260 fs, so more might yet have happened."]}, "run_times": ["r²SCAN relaxation in VASP (141 atoms): 393 s on 32 vCPUs (AMD EPYC).", "single points of a free atom or molecule in VASP, in several spin states (r²SCAN), 2 runs (1 atoms): 30 to 32 s each on 16 vCPUs (AMD EPYC).", "a leg of a r²SCAN trajectory in VASP, 4 runs (142 atoms): 4,973 to 8,135 s each on 32 vCPUs (AMD EPYC, Intel Xeon).", "single points in VASP (r²SCAN, r²SCAN+rVV10, PBEsol, RPBE), 3 runs (140 to 142 atoms): 236 to 405 s each on 32 vCPUs (AMD EPYC, Intel Xeon).", "single points of a free atom or molecule in VASP, in several spin states (r²SCAN, r²SCAN+rVV10, PBEsol, RPBE), 2 runs (1 atoms): 54 to 65 s each on 16 vCPUs (AMD EPYC).", "r²SCAN relaxation in VASP, after an impact (140 atoms): 1,812 s on 32 vCPUs (AMD EPYC).", "r²SCAN single point in VASP, with Bader's charges by critic2 (141 atoms): 207 s on 32 vCPUs (Intel Xeon)."]}